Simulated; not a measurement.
{"series": "Adsorption of SiH2(NEt2)2 on monoclinic HfO₂(-111)", "what_changes": "how the surface is ended", "about": "These values are gathered from the members' own records, and the series may have further members that aren't given here. A pair of members is compared in the methods that have both. The methods disagree on it if two put it in opposite orders, each by more than any stated margin, and it's otherwise too close to tell if one is within that margin. Signs are counted likewise. A percentage is null where the mean size is within the margin. Agreement between methods doesn't show that they're right.", "quantities": [{"quantity": "adsorption energy, in eV", "methods_and_checks": ["Plane-wave PAW DFT, with one adsorbate in a periodic slab's cell. A learned potential proposed the poses, r²SCAN+rVV10 relaxed the best, and the other functionals took its lowest structure, which they relaxed again on metals and left as it was elsewhere, so another form may be lower in them. Each value is for the lowest structure found in which the adsorbate stays whole, counted from the clean slab and the free adsorbate, and is negative for binding. A member that reacted in every start, or in effect in its lowest structure, is missing. Reactions weren't searched for and no barrier was calculated, so a member with no remark on a lower product may be only metastable too. Members can also differ in their cell, as each one's coverage shows, and unlike surfaces in their slab's thickness and in how fully they're ended."], "members": [{"member": "bare monoclinic HfO₂(-111)", "note": "0.6 per nm²; Si bonded to the surface's O at 1.72 Å; its class is unchecked against measurements", "r²SCAN+rVV10": -2.12, "rev-vdW-DF2": -1.59, "RPBE-D3": -1.57, "HSE06-D3": -2.38, "ωB97M-V": -2.19}, {"member": "chlorinated monoclinic HfO₂(-111), with 2.3 terminal Cl and 6.9 bridging Cl per nm²", "note": "0.6 per nm²; no bond to the surface; its class is unchecked against measurements", "r²SCAN+rVV10": -0.68, "rev-vdW-DF2": -0.6, "RPBE-D3": -0.66, "HSE06-D3": -0.86, "ωB97M-V": -0.81}, {"member": "fluorinated monoclinic HfO₂(-111), with 18.3 F per nm²", "note": "0.6 per nm²; N bonded to the surface's Hf at 2.26 Å, with 3 Hf–O and 3 Hf–F bonds of the slab opened; counted from a metastable form of the clean slab; its class is unchecked against measurements", "r²SCAN+rVV10": -1.24, "rev-vdW-DF2": -1.17, "RPBE-D3": -1.62, "HSE06-D3": -1.41, "ωB97M-V": -1.33}, {"member": "hydroxylated monoclinic HfO₂(-111), with 2.3 terminal OH and 2.3 bridging OH per nm²", "note": "0.6 per nm²; N bonded to the surface's Hf at 2.33 Å; its class is unchecked against measurements", "r²SCAN+rVV10": -1.46, "rev-vdW-DF2": -0.94, "RPBE-D3": -0.94, "HSE06-D3": -1.62, "ωB97M-V": -1.57}, {"member": "hydroxylated monoclinic HfO₂(-111), with 2.3 terminal OH, 2.3 bridging OH and 2.3 H₂O per nm²", "note": "0.6 per nm²; H bonded to the surface's Hf at 2.23 Å; its class is unchecked against measurements", "r²SCAN+rVV10": -1.1, "rev-vdW-DF2": -0.87, "RPBE-D3": -0.95, "HSE06-D3": -1.22, "ωB97M-V": -1.13}], "agreement": {"margin": 0.05, "all methods": {"on_each_member's_sign": {"agree": 5, "disagree": 0}, "on_each_pair's_order": {"agree": 7, "disagree": 1, "too_close_to_tell": 2}}, "rev-vdW-DF2 against r²SCAN+rVV10": {"on_each_member's_sign": {"agree": 5, "disagree": 0}, "on_each_pair's_order": {"agree": 9, "disagree": 1}, "mean_difference": 0.286, "mean_absolute_difference_as_percent_of_the_mean_size": 21.7, "mean_absolute_difference_in_changes_between_members_as_percent_of_their_mean_size": 42.0}, "RPBE-D3 against r²SCAN+rVV10": {"on_each_member's_sign": {"agree": 5, "disagree": 0}, "on_each_pair's_order": {"agree": 7, "disagree": 1, "too_close_to_tell": 2}, "mean_difference": 0.172, "mean_absolute_difference_as_percent_of_the_mean_size": 24.5, "mean_absolute_difference_in_changes_between_members_as_percent_of_their_mean_size": 72.8}, "HSE06-D3 against r²SCAN+rVV10": {"on_each_member's_sign": {"agree": 5, "disagree": 0}, "on_each_pair's_order": {"agree": 10, "disagree": 0}, "mean_difference": -0.178, "mean_absolute_difference_as_percent_of_the_mean_size": 13.5, "mean_absolute_difference_in_changes_between_members_as_percent_of_their_mean_size": 9.3}, "ωB97M-V against r²SCAN+rVV10": {"on_each_member's_sign": {"agree": 5, "disagree": 0}, "on_each_pair's_order": {"agree": 10, "disagree": 0}, "mean_difference": -0.086, "mean_absolute_difference_as_percent_of_the_mean_size": 6.5, "mean_absolute_difference_in_changes_between_members_as_percent_of_their_mean_size": 7.4}}}]}